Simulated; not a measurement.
{"material": "Ru2B3", "structure_type": "space group P6_3/mmc", "space_group": "P6_3/mmc (194)", "method": "Plane-wave PAW DFT, on a perfect, fully ordered crystal. r²SCAN, PBEsol and RPBE each relaxed it at 0 K within its space group, and searched its primitive cell for a lower electronic or magnetic state. Each keeps its own lattice. The main method is r²SCAN, whose lattice and moments any further method takes, with no such search. Spin–orbit coupling is left out unless it's named. The values are thermal means at 295 K over the interpolated bands' Fermi surface, of both spins. ρλ is the resistivity times the mean free path if every state has the same path, and at equal specularity and reflection a lower one usually means that walls and grain boundaries cost less. Its mean is that of the mean conductivity. The ballistic conductance is per area of the named plane. Sheets are counted in the double-zone scheme where the space group sticks bands together. A separate HSE06 run did search for a lower state, and the doubts give its result. These values have no lab check of their own.", "conventional_cell_by_method": {"r²SCAN": {"a_A": 2.909, "c_A": 12.7621}, "PBEsol": {"a_A": 2.8925, "c_A": 12.7397}, "RPBE": {"a_A": 2.9325, "c_A": 12.8669}}, "primitive_cell_in_r²SCAN": {"vectors_A": [[2.909, 0.0, 0.0], [-1.4545, 2.5193, 0.0], [0.0, 0.0, 12.7621]], "fractional_sites": [["Ru", 0.3333, 0.6667, 0.6399], ["Ru", 0.6667, 0.3333, 0.1399], ["Ru", 0.6667, 0.3333, 0.3601], ["Ru", 0.3333, 0.6667, 0.8601], ["B", 0.3333, 0.6667, 0.25], ["B", 0.6667, 0.3333, 0.75], ["B", 0.3333, 0.6667, 0.0308], ["B", 0.6667, 0.3333, 0.5308], ["B", 0.6667, 0.3333, 0.9692], ["B", 0.3333, 0.6667, 0.4692]]}, "by_method": {"r²SCAN": {"rho_lambda_1e-16_ohm_m2": {"along a": 13.1, "along c": 19.5, "mean": 14.8}, "ballistic_conductance_1e15_S_m2": {"(0001)": 0.349, "(10-10)": 0.505, "(11-20)": 0.538, "(10-11)": 0.517, "mean over all planes": 0.508}, "area_of_both_spins_per_A2": 20.7, "mean_speed_1e5_m_s": 7.26, "states_per_eV_and_atom": 0.186}, "PBEsol": {"rho_lambda_1e-16_ohm_m2": {"along a": 13.2, "along c": 19.2, "mean": 14.7}, "ballistic_conductance_1e15_S_m2": {"(0001)": 0.353, "(10-10)": 0.504, "(11-20)": 0.538, "(10-11)": 0.516, "mean over all planes": 0.51}, "area_of_both_spins_per_A2": 20.8, "mean_speed_1e5_m_s": 6.97, "states_per_eV_and_atom": 0.193}, "RPBE": {"rho_lambda_1e-16_ohm_m2": {"along a": 13.4, "along c": 19.8, "mean": 15.0}, "ballistic_conductance_1e15_S_m2": {"(0001)": 0.345, "(10-10)": 0.497, "(11-20)": 0.529, "(10-11)": 0.509, "mean over all planes": 0.5}, "area_of_both_spins_per_A2": 20.4, "mean_speed_1e5_m_s": 6.67, "states_per_eV_and_atom": 0.205}, "r²SCAN with spin–orbit coupling": {"rho_lambda_1e-16_ohm_m2": {"along a": 13.2, "along c": 19.8, "mean": 14.8}, "ballistic_conductance_1e15_S_m2": {"(0001)": 0.338, "(10-10)": 0.505, "(11-20)": 0.537, "(10-11)": 0.517, "mean over all planes": 0.507}, "area_of_both_spins_per_A2": 20.7, "mean_speed_1e5_m_s": 7.21, "states_per_eV_and_atom": 0.187}, "LAK": {"rho_lambda_1e-16_ohm_m2": {"along a": 13.3, "along c": 19.3, "mean": 14.8}, "ballistic_conductance_1e15_S_m2": {"(0001)": 0.354, "(10-10)": 0.502, "(11-20)": 0.533, "(10-11)": 0.514, "mean over all planes": 0.507}, "area_of_both_spins_per_A2": 20.7, "mean_speed_1e5_m_s": 7.36, "states_per_eV_and_atom": 0.183}, "TASK": {"rho_lambda_1e-16_ohm_m2": {"along a": 13.0, "along c": 19.4, "mean": 14.6}, "ballistic_conductance_1e15_S_m2": {"(0001)": 0.353, "(10-10)": 0.513, "(11-20)": 0.543, "(10-11)": 0.525, "mean over all planes": 0.513}, "area_of_both_spins_per_A2": 20.9, "mean_speed_1e5_m_s": 7.65, "states_per_eV_and_atom": 0.179}, "HSE06": {"rho_lambda_1e-16_ohm_m2": {"along a": 13.1, "along c": 19.6, "mean": 14.7}, "ballistic_conductance_1e15_S_m2": {"(0001)": 0.351, "(10-10)": 0.508, "(11-20)": 0.539, "(10-11)": 0.521, "mean over all planes": 0.51}, "area_of_both_spins_per_A2": 20.8, "mean_speed_1e5_m_s": 8.59, "states_per_eV_and_atom": 0.156}}, "mean_rho_lambda": {"range_across_methods_as_percent_of_their_mean": 2.6, "over_copper's_in_the_same_functional": {"r²SCAN": 2.24, "PBEsol": 2.25, "RPBE": 2.17, "r²SCAN with spin–orbit coupling": 2.25, "LAK": 2.25, "TASK": 2.22, "HSE06": 2.23}}, "sheets_in_r²SCAN_at_0_K_with_at_least_1_percent_of_the_area": [{"copies": 1, "form": "open", "percent_of_the_area": 65.0, "mean_speed_1e5_m_s": 7.41}, {"copies": 2, "form": "closed, around holes", "percent_of_the_area": 35.0, "mean_speed_1e5_m_s": 7.0}], "percent_of_the_projected_states_within_0.1_eV_of_the_Fermi_level_in_r²SCAN": {"Ru s": 1, "Ru p": 1, "Ru d": 85, "B s": 1, "B p": 13}, "notes_on_the_results": {"doubts": ["In HSE06 the program warned of a possible lower state, with a gap or unpaired spins, though true metals can get that warning too. A search of the primitive cell found none."]}, "run_times": ["r²SCAN relaxation of the crystal, with a search for lower electronic states, in the DFT code (10 atoms): 98 s on 32 vCPUs (AMD EPYC 9755).", "PBEsol relaxation of the crystal, with a search for lower electronic states, in the DFT code (10 atoms): 81 s on 32 vCPUs (Intel Xeon).", "RPBE relaxation of the crystal, with a search for lower electronic states, in the DFT code (10 atoms): 45 s on 32 vCPUs (Intel Xeon).", "r²SCAN Fermi surface, in the DFT code (10 atoms): 22 s on 16 vCPUs (Intel Xeon).", "PBEsol Fermi surface, in the DFT code (10 atoms): 19 s on 16 vCPUs (AMD EPYC 9755).", "RPBE Fermi surface, in the DFT code (10 atoms): 11 s on 16 vCPUs (Intel Xeon).", "r²SCAN with spin–orbit coupling Fermi surface, in the DFT code (10 atoms): 36 s on 16 vCPUs (Intel Xeon).", "LAK Fermi surface, in the DFT code (10 atoms): 17 s on 16 vCPUs (Intel Xeon).", "TASK Fermi surface, in the DFT code (10 atoms): 9 s on 16 vCPUs (AMD EPYC).", "HSE06 Fermi surface, in the DFT code (10 atoms): 35 s on 16 vCPUs (Intel Xeon 6975P-C).", "HSE06 Fermi surface after a search for lower electronic states, in the DFT code (10 atoms): 514 s on 16 vCPUs (AMD EPYC)."]}